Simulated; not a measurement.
{"series": "Domain walls in InN, on its own relaxed lattice", "what_changes": "the wall", "about": "These values are gathered from the members' own records, and the series may have further members that aren't given here. A pair of members is compared in the methods that have both. The methods disagree on it if two put it in opposite orders, each by more than any stated margin, and it's otherwise too close to tell if one is within that margin. Signs are counted likewise. A percentage is null where the mean size is within the margin. Agreement between methods doesn't show that they're right.", "quantities": [{"quantity": "the wall's energy, in mJ/m²", "methods_and_checks": ["Plane-wave PAW DFT at 0 K in the DFT code. r²SCAN+rVV10, r²SCAN and PBEsol each have their own structures, and the LDA and HSE06 are single points on the first's, scaled to their own lattices. No directly measured wall energy was found to check these against."], "members": [{"member": "180° wall on (10-10), the zigzag inversion boundary IDB*", "note": "In r²SCAN+rVV10 the filled and empty levels of one structure lie only 0.06 eV apart, so its charges may not be where they are named. In LDA the filled and empty levels of one structure lie only 0.00 eV apart, so its charges may not be where they are named. In r²SCAN the filled and empty levels of one structure lie only 0.08 eV apart, so its charges may not be where they are named. In PBEsol the filled and empty levels of one structure lie only 0.00 eV apart, so its charges may not be where they are named.", "r²SCAN+rVV10": 225.7, "r²SCAN": 207.7, "PBEsol": 205.2, "LDA": 225.7, "HSE06": 201.0}, {"member": "180° wall on (11-20), the armchair inversion boundary", "note": "In r²SCAN+rVV10 the filled and empty levels of one structure lie only 0.07 eV apart, so its charges may not be where they are named. In LDA the filled and empty levels of one structure lie only 0.00 eV apart, so its charges may not be where they are named. In r²SCAN the filled and empty levels of one structure lie only 0.08 eV apart, so its charges may not be where they are named. In PBEsol the filled and empty levels of one structure lie only 0.00 eV apart, so its charges may not be where they are named.", "r²SCAN+rVV10": 262.3, "r²SCAN": 241.3, "PBEsol": 239.0, "LDA": 262.1, "HSE06": 233.9}, {"member": "180° wall on (21-30), an IDB* with a kink every 2½ cells, whose step moves those kinks", "note": "In r²SCAN+rVV10 the filled and empty levels of one structure lie only 0.07 eV apart, so its charges may not be where they are named. In LDA the filled and empty levels of one structure lie only 0.00 eV apart, so its charges may not be where they are named. In r²SCAN the filled and empty levels of one structure lie only 0.08 eV apart, so its charges may not be where they are named. In PBEsol the filled and empty levels of one structure lie only 0.00 eV apart, so its charges may not be where they are named.", "r²SCAN+rVV10": 256.7, "r²SCAN": 236.2, "PBEsol": 233.5, "LDA": 256.3, "HSE06": 228.9}, {"member": "180° wall on (31-40), an IDB* with a kink every 3½ cells, whose step moves those kinks", "note": "In r²SCAN+rVV10 the filled and empty levels of one structure lie only 0.07 eV apart, so its charges may not be where they are named. In LDA the filled and empty levels of one structure lie only 0.00 eV apart, so its charges may not be where they are named. In r²SCAN the filled and empty levels of one structure lie only 0.08 eV apart, so its charges may not be where they are named. In PBEsol the filled and empty levels of one structure lie only 0.00 eV apart, so its charges may not be where they are named.", "r²SCAN+rVV10": 251.0, "r²SCAN": 231.0, "PBEsol": 228.1, "LDA": 250.5, "HSE06": 223.9}], "agreement": {"margin": 2.0, "all methods": {"on_each_member's_sign": {"agree": 4, "disagree": 0}, "on_each_pair's_order": {"agree": 6, "disagree": 0}}, "r²SCAN against r²SCAN+rVV10": {"on_each_member's_sign": {"agree": 4, "disagree": 0}, "on_each_pair's_order": {"agree": 6, "disagree": 0}, "mean_difference": -19.9, "mean_absolute_difference_as_percent_of_the_mean_size": 8.0, "mean_absolute_difference_in_changes_between_members_as_percent_of_their_mean_size": 8.2}, "PBEsol against r²SCAN+rVV10": {"on_each_member's_sign": {"agree": 4, "disagree": 0}, "on_each_pair's_order": {"agree": 6, "disagree": 0}, "mean_difference": -22.5, "mean_absolute_difference_as_percent_of_the_mean_size": 9.0, "mean_absolute_difference_in_changes_between_members_as_percent_of_their_mean_size": 7.5}, "LDA against r²SCAN+rVV10": {"on_each_member's_sign": {"agree": 4, "disagree": 0}, "on_each_pair's_order": {"agree": 6, "disagree": 0}, "mean_difference": -0.275, "mean_absolute_difference_as_percent_of_the_mean_size": 0.1, "mean_absolute_difference_in_changes_between_members_as_percent_of_their_mean_size": 1.5}, "HSE06 against r²SCAN+rVV10": {"on_each_member's_sign": {"agree": 4, "disagree": 0}, "on_each_pair's_order": {"agree": 6, "disagree": 0}, "mean_difference": -27.0, "mean_absolute_difference_as_percent_of_the_mean_size": 10.8, "mean_absolute_difference_in_changes_between_members_as_percent_of_their_mean_size": 10.2}}}, {"quantity": "the barrier to one step of the whole wall, in mJ/m²", "methods_and_checks": ["Plane-wave PAW DFT at 0 K in the DFT code. r²SCAN+rVV10, r²SCAN and PBEsol each have their own structures, and the LDA and HSE06 are single points on the first's, scaled to their own lattices. These barriers are for a periodic cell, and none has been checked against a measurement. In AlN eight defects' effects on one changed by 100% of their mean size, on average, in a cell of twice the area."], "members": [{"member": "180° wall on (10-10), the zigzag inversion boundary IDB*", "note": "In r²SCAN+rVV10 the filled and empty levels of one structure lie only 0.06 eV apart, so its charges may not be where they are named. In LDA the filled and empty levels of one structure lie only 0.00 eV apart, so its charges may not be where they are named. In r²SCAN the filled and empty levels of one structure lie only 0.08 eV apart, so its charges may not be where they are named. In PBEsol the filled and empty levels of one structure lie only 0.00 eV apart, so its charges may not be where they are named.", "r²SCAN+rVV10": 360.6, "r²SCAN": 356.7, "PBEsol": 353.5, "LDA": 376.2, "HSE06": 366.8}, {"member": "180° wall on (11-20), the armchair inversion boundary", "note": "In r²SCAN+rVV10 the filled and empty levels of one structure lie only 0.07 eV apart, so its charges may not be where they are named. In LDA the filled and empty levels of one structure lie only 0.00 eV apart, so its charges may not be where they are named. In r²SCAN the filled and empty levels of one structure lie only 0.08 eV apart, so its charges may not be where they are named. In PBEsol the filled and empty levels of one structure lie only 0.00 eV apart, so its charges may not be where they are named.", "r²SCAN+rVV10": 204.9, "r²SCAN": 203.7, "PBEsol": 201.7, "LDA": 214.9, "HSE06": 210.0}, {"member": "180° wall on (21-30), an IDB* with a kink every 2½ cells, whose step moves those kinks", "note": "In r²SCAN+rVV10 the filled and empty levels of one structure lie only 0.07 eV apart, so its charges may not be where they are named. In LDA the filled and empty levels of one structure lie only 0.00 eV apart, so its charges may not be where they are named. In r²SCAN the filled and empty levels of one structure lie only 0.08 eV apart, so its charges may not be where they are named. In PBEsol the filled and empty levels of one structure lie only 0.00 eV apart, so its charges may not be where they are named.", "r²SCAN+rVV10": 135.2, "r²SCAN": 134.3, "PBEsol": 133.1, "LDA": 142.0, "HSE06": 138.2}, {"member": "180° wall on (31-40), an IDB* with a kink every 3½ cells, whose step moves those kinks", "note": "In r²SCAN+rVV10 the filled and empty levels of one structure lie only 0.07 eV apart, so its charges may not be where they are named. In LDA the filled and empty levels of one structure lie only 0.00 eV apart, so its charges may not be where they are named. In r²SCAN the filled and empty levels of one structure lie only 0.08 eV apart, so its charges may not be where they are named. In PBEsol the filled and empty levels of one structure lie only 0.00 eV apart, so its charges may not be where they are named.", "r²SCAN+rVV10": 99.3, "r²SCAN": 98.6, "PBEsol": 97.8, "LDA": 104.2, "HSE06": 101.5}], "agreement": {"margin": 2.0, "all methods": {"on_each_member's_sign": {"agree": 4, "disagree": 0}, "on_each_pair's_order": {"agree": 6, "disagree": 0}}, "r²SCAN against r²SCAN+rVV10": {"on_each_member's_sign": {"agree": 4, "disagree": 0}, "on_each_pair's_order": {"agree": 6, "disagree": 0}, "mean_difference": -1.68, "mean_absolute_difference_as_percent_of_the_mean_size": 0.8, "mean_absolute_difference_in_changes_between_members_as_percent_of_their_mean_size": 1.2}, "PBEsol against r²SCAN+rVV10": {"on_each_member's_sign": {"agree": 4, "disagree": 0}, "on_each_pair's_order": {"agree": 6, "disagree": 0}, "mean_difference": -3.48, "mean_absolute_difference_as_percent_of_the_mean_size": 1.7, "mean_absolute_difference_in_changes_between_members_as_percent_of_their_mean_size": 2.1}, "LDA against r²SCAN+rVV10": {"on_each_member's_sign": {"agree": 4, "disagree": 0}, "on_each_pair's_order": {"agree": 6, "disagree": 0}, "mean_difference": 9.32, "mean_absolute_difference_as_percent_of_the_mean_size": 4.7, "mean_absolute_difference_in_changes_between_members_as_percent_of_their_mean_size": 4.1}, "HSE06 against r²SCAN+rVV10": {"on_each_member's_sign": {"agree": 4, "disagree": 0}, "on_each_pair's_order": {"agree": 6, "disagree": 0}, "mean_difference": 4.12, "mean_absolute_difference_as_percent_of_the_mean_size": 2.1, "mean_absolute_difference_in_changes_between_members_as_percent_of_their_mean_size": 1.7}}}]}